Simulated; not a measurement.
{"series": "Ideal strengths of wurtzite BN", "what_changes": "the load", "about": "These values are gathered from the members' own records, and the series may have further members that aren't given here. A pair of members is compared in the methods that have both. The methods disagree on it if two put it in opposite orders, each by more than any stated margin, and it's otherwise too close to tell if one is within that margin. Signs are counted likewise. A percentage is null where the mean size is within the margin. Agreement between methods doesn't show that they're right.", "quantities": [{"quantity": "the peak stress, in GPa", "methods_and_checks": [{"for": ["tension along [0 0 0 1]", "tension along [1 0 -1 0]", "tension along [2 -1 -1 0]"], "about": "The ideal strength is the first peak of the true stress against the engineering strain, along a path that keeps the cell's periodicity and the symmetry that the load leaves. It is an upper bound for a crystal with no defects, and real ones usually fail far below it. Each functional followed its own path in VASP 6.6.1 (a patched build), but any value of HSE06's is an estimate from a single point. On the cases calculated so far, the main method missed its check against published measurements, most of them taken from abstracts or at second hand: the limit in tension should be at least the strength of the best whiskers, nanowires and sheets, and was 2.4 times that at the median of 31 axes. But it was over 10% below in 5, mostly fcc metals along [1 1 0], whose measurements are themselves doubtful. Over all, the order was right in 84% of the pairs whose measurements differ by over 30%."}, {"for": ["shear on (0 0 0 1) along [1 -1 0 0]", "shear on (0 0 0 1) along [2 -1 -1 0]", "shear on (1 0 -1 0) along [-1 2 -1 0]"], "about": "The ideal strength is the first peak of the true stress against the engineering strain, along a path that keeps the cell's periodicity and the symmetry that the load leaves. It is an upper bound for a crystal with no defects, and real ones usually fail far below it. Each functional followed its own path in VASP 6.6.1 (a patched build), but any value of HSE06's is an estimate from a single point. On the cases calculated so far, the main method missed its check against published measurements, most of them taken from abstracts or at second hand: a crystal's lowest limit in shear differed from the stress at an indenter's first pop-in by 38% (1.9 GPa) at the median of 22 crystals, and was the higher in 12, and the order was right in 83% of the pairs whose measurements differ by over 30%."}], "members": [{"member": "tension along [0 0 0 1]", "r2SCAN": 54.1, "PBEsol": 60.5, "RPBE": 50.8, "HSE06": 62.5}, {"member": "tension along [1 0 -1 0]", "r2SCAN": 66.2, "PBEsol": 72.0, "RPBE": 61.8, "HSE06": 74.7}, {"member": "tension along [2 -1 -1 0]", "note": "In r²SCAN the path becomes unstable at very roughly 15.3% strain and 85.0 GPa, which is 91% of its highest stress, by a long elastic wave that runs along about (0, -1, 0) in x, y and z and moves the atoms along (0, 0, -1). The tests place it only between 84.4 and 89.4 GPa. Beyond that the crystal would leave this path. It may fail there, or turn into a less symmetric form that carries more, which wasn't followed.", "r2SCAN": 93.0, "PBEsol": 96.0, "RPBE": 86.3, "HSE06": 100.7}, {"member": "shear on (0 0 0 1) along [1 -1 0 0]", "note": "In r²SCAN the path becomes unstable at about 27.6% strain and 72.3 GPa, which is 97% of its highest stress, by a long elastic wave that runs along about (-0.9, 0, 0.3) in x, y and z and moves the atoms along (-0.5, 0, -0.9). Beyond that the crystal would leave this path. It may fail there, or turn into a less symmetric form that carries more, which wasn't followed.", "r2SCAN": 74.2, "PBEsol": 71.3, "RPBE": 67.5, "HSE06": 78.2}, {"member": "shear on (0 0 0 1) along [2 -1 -1 0]", "r2SCAN": 73.6, "PBEsol": 72.7, "RPBE": 68.4, "HSE06": 76.8}, {"member": "shear on (1 0 -1 0) along [-1 2 -1 0]", "r2SCAN": 70.7, "PBEsol": 75.1, "RPBE": 66.6, "HSE06": 77.5}], "agreement": {"margin": 0.2, "all methods": {"on_each_member's_sign": {"agree": 6, "disagree": 0}, "on_each_pair's_order": {"agree": 11, "disagree": 4}}, "PBEsol against r2SCAN": {"on_each_member's_sign": {"agree": 6, "disagree": 0}, "on_each_pair's_order": {"agree": 11, "disagree": 4}, "mean_difference": 2.63, "mean_absolute_difference_as_percent_of_the_mean_size": 5.4, "mean_absolute_difference_in_changes_between_members_as_percent_of_their_mean_size": 30.7}, "RPBE against r2SCAN": {"on_each_member's_sign": {"agree": 6, "disagree": 0}, "on_each_pair's_order": {"agree": 14, "disagree": 1}, "mean_difference": -5.07, "mean_absolute_difference_as_percent_of_the_mean_size": 7.0, "mean_absolute_difference_in_changes_between_members_as_percent_of_their_mean_size": 11.6}, "HSE06 against r2SCAN": {"on_each_member's_sign": {"agree": 6, "disagree": 0}, "on_each_pair's_order": {"agree": 14, "disagree": 1}, "mean_difference": 6.43, "mean_absolute_difference_as_percent_of_the_mean_size": 8.9, "mean_absolute_difference_in_changes_between_members_as_percent_of_their_mean_size": 18.3}}}, {"quantity": "the strain at the peak, in per cent", "methods_and_checks": [{"for": ["tension along [0 0 0 1]", "tension along [1 0 -1 0]", "tension along [2 -1 -1 0]"], "about": "The ideal strength is the first peak of the true stress against the engineering strain, along a path that keeps the cell's periodicity and the symmetry that the load leaves. It is an upper bound for a crystal with no defects, and real ones usually fail far below it. Each functional followed its own path in VASP 6.6.1 (a patched build), but any value of HSE06's is an estimate from a single point. On the cases calculated so far, the main method missed its check against published measurements, most of them taken from abstracts or at second hand: the limit in tension should be at least the strength of the best whiskers, nanowires and sheets, and was 2.4 times that at the median of 31 axes. But it was over 10% below in 5, mostly fcc metals along [1 1 0], whose measurements are themselves doubtful. Over all, the order was right in 84% of the pairs whose measurements differ by over 30%."}, {"for": ["shear on (0 0 0 1) along [1 -1 0 0]", "shear on (0 0 0 1) along [2 -1 -1 0]", "shear on (1 0 -1 0) along [-1 2 -1 0]"], "about": "The ideal strength is the first peak of the true stress against the engineering strain, along a path that keeps the cell's periodicity and the symmetry that the load leaves. It is an upper bound for a crystal with no defects, and real ones usually fail far below it. Each functional followed its own path in VASP 6.6.1 (a patched build), but any value of HSE06's is an estimate from a single point. On the cases calculated so far, the main method missed its check against published measurements, most of them taken from abstracts or at second hand: a crystal's lowest limit in shear differed from the stress at an indenter's first pop-in by 38% (1.9 GPa) at the median of 22 crystals, and was the higher in 12, and the order was right in 83% of the pairs whose measurements differ by over 30%."}], "members": [{"member": "tension along [0 0 0 1]", "r2SCAN": 8.8, "PBEsol": 10.0, "RPBE": 8.8}, {"member": "tension along [1 0 -1 0]", "r2SCAN": 11.2, "PBEsol": 12.5, "RPBE": 11.7}, {"member": "tension along [2 -1 -1 0]", "note": "In r²SCAN the path becomes unstable at very roughly 15.3% strain and 85.0 GPa, which is 91% of its highest stress, by a long elastic wave that runs along about (0, -1, 0) in x, y and z and moves the atoms along (0, 0, -1). The tests place it only between 84.4 and 89.4 GPa. Beyond that the crystal would leave this path. It may fail there, or turn into a less symmetric form that carries more, which wasn't followed.", "r2SCAN": 22.5, "PBEsol": 25.0, "RPBE": 22.5}, {"member": "shear on (0 0 0 1) along [1 -1 0 0]", "note": "In r²SCAN the path becomes unstable at about 27.6% strain and 72.3 GPa, which is 97% of its highest stress, by a long elastic wave that runs along about (-0.9, 0, 0.3) in x, y and z and moves the atoms along (-0.5, 0, -0.9). Beyond that the crystal would leave this path. It may fail there, or turn into a less symmetric form that carries more, which wasn't followed.", "r2SCAN": 31.5, "PBEsol": 29.8, "RPBE": 28.0}, {"member": "shear on (0 0 0 1) along [2 -1 -1 0]", "r2SCAN": 28.0, "PBEsol": 29.8, "RPBE": 28.9}, {"member": "shear on (1 0 -1 0) along [-1 2 -1 0]", "r2SCAN": 22.8, "PBEsol": 26.2, "RPBE": 22.8}], "agreement": {"margin": 2.0, "all methods": {"on_each_member's_sign": {"agree": 6, "disagree": 0}, "on_each_pair's_order": {"agree": 13, "disagree": 0, "too_close_to_tell": 2}}, "PBEsol against r2SCAN": {"on_each_member's_sign": {"agree": 6, "disagree": 0}, "on_each_pair's_order": {"agree": 13, "disagree": 0, "too_close_to_tell": 2}, "mean_difference": 1.42, "mean_absolute_difference_as_percent_of_the_mean_size": 9.5, "mean_absolute_difference_in_changes_between_members_as_percent_of_their_mean_size": 18.2}, "RPBE against r2SCAN": {"on_each_member's_sign": {"agree": 6, "disagree": 0}, "on_each_pair's_order": {"agree": 13, "disagree": 0, "too_close_to_tell": 2}, "mean_difference": -0.35, "mean_absolute_difference_as_percent_of_the_mean_size": 3.9, "mean_absolute_difference_in_changes_between_members_as_percent_of_their_mean_size": 14.3}}}]}